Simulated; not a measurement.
{"formula": "Fr6H5Br", "space_group": "C2/m", "property": "relaxed structure and formation energy", "method": {"name": "r²SCAN+rVV10", "program": "dft", "known_error": "On compounds with a large volume per atom in our tests, it missed measured formation enthalpies by 0.06 eV per atom and volumes by 1.7% on average."}, "notes": ["The values with spin–orbit coupling rest on a further run, with no atom moved. All the others leave it out.", "The hull is built from a list of measured and predicted phases of these elements, in the same method. Most of those were relaxed by a learned potential and then loosely by DFT, which in a few left the potential's cell as it was.", "The formation energy leaves out zero-point energy, which matters with so much hydrogen.", "A label such as Fr1 counts that element's sites, in the structure's order.", "Our list of phases has no other structure of this formula, so none was compared.", "Nearly all the compounds of Fr from which the hull is built are copies of like elements' compounds, so a missing competing phase is likelier than usual.", "Francium has no stable isotope, so this crystal is radioactive.", "The gap in r²SCAN+rVV10 is typically 20 to 30% too narrow, by our tests."], "structure": {"cell": {"a": 8.128, "b": 14.043, "c": 8.09, "beta": 109.73}, "sites": [["Fr", "4i", 0.2322, 0, 0.771], ["Fr", "8j", 0.2287, 0.1809, 0.2399], ["H", "2a", 0, 0, 0], ["H", "4g", 0, 0.3403, 0], ["H", "4h", 0, 0.1698, 0.5], ["Br", "2d", 0, 0.5, 0.5]], "relaxed_in": "r²SCAN+rVV10", "before_relaxation": {"source": "a guess, made by putting other elements into another crystal's structure, with its cell estimated from like compounds, by learned potentials and a fit to DFT's volumes", "space_group": "C2/m", "cell": {"a": 8.272, "b": 14.323, "c": 8.242, "beta": 109.55}, "sites": [["Fr", "4i", 0.231, 0, 0.7646], ["Fr", "8j", 0.2339, 0.178, 0.2393], ["H", "2a", 0, 0, 0], ["H", "4g", 0, 0.3387, 0], ["H", "4h", 0, 0.1693, 0.5], ["Br", "2d", 0, 0.5, 0.5]]}}, "values": {"formation_energy_eV_per_atom": -0.494, "energy_above_hull_meV_per_atom": 26, "band_gap_eV": 2.82, "gap_is_direct": false, "least_direct_gap_eV": 2.84, "density_g_per_cm3": 5.44, "volume_Å3_per_atom": 36.22, "magnetic_order": "none", "formation_energy_with_spin_orbit_eV_per_atom": -0.498, "band_gap_with_spin_orbit_eV": 2.81, "least_direct_gap_with_spin_orbit_eV": 2.81, "dimensions_of_bonding": 3, "is_polar": false, "nearest_neighbours_Å": {"Fr–H": 3.06, "Fr–Br": 3.55}, "neighbours": {"Fr1": "5 H (1 at 3.06, 2 at 3.24 and 2 at 3.36 Å) and 1 Br at 3.57 Å [FrH₅Br octahedron, uneven bonds, angles 85 to 95°]", "Fr2": "5 H at 3.13 to 3.41 Å and 1 Br at 3.55 Å [FrH₅Br octahedron, uneven bonds, angles 83 to 95°]", "H1": "6 Fr (2 at 3.06 and 4 at 3.35 Å)", "H2": "6 Fr (2 at 3.13, 2 at 3.24 and 2 at 3.41 Å)", "H3": "6 Fr (4 at 3.25 and 2 at 3.36 Å)", "Br": "6 Fr (4 at 3.55 and 2 at 3.57 Å)"}, "lowest_mixture_of_other_formulas": [{"formula": "FrH", "space_group": "Fm-3m", "share_of_atoms": 0.833, "formation_energy_eV_per_atom": -0.226, "structure_is_by_analogy": true}, {"formula": "FrBr", "space_group": "Pm-3m", "share_of_atoms": 0.167, "formation_energy_eV_per_atom": -1.992, "structure_is_by_analogy": true}], "energy_above_that_mixture_meV_per_atom": 26}, "notes_on_the_results": {"notes": ["DFT reaches this structure both by itself and after a learned potential has taken the relaxation's first steps. No distortion of lower symmetry was looked for, except any that an order of spins or orbitals brings, so the crystal may be unstable against one.", "The formation energy is relative to bcc Fr (a calculated form, as the solid has never been made), H₂ molecules and solid Br₂.", "The relaxed crystal is itself among the listed phases, one built by analogy with a form of Cs₆H₅Br.", "No moments survive from a start with parallel spins.", "The band gap is indirect, from Γ to the zone-boundary point k = (0, 1, 0). The least direct gap lies at Γ. Here k is in the reciprocal axes of the conventional cell."]}, "run_times": {"relaxation_and_ground_state": ["The learned potential PET-MAD, first guess at the structure, which DFT may not use (12 atoms): 15 s on 4 vCPUs (Intel Xeon).", "r²SCAN+rVV10 single point, 3 runs (12 atoms): from 30 s (20 k-points) to 1.9 min (3×3×3 k-mesh, spin-polarised) on 4 vCPUs (Intel Xeon), summing to 4.1 min.", "r²SCAN+rVV10 relaxation, 3 runs (12 atoms): from 27 s (96 k-points, 2 steps) to 94 s (3×3×3 k-mesh, 7 steps) on 16 vCPUs (Intel Xeon), summing to 2.5 min.", "r²SCAN+rVV10 single point with band energies, 2 runs (12 atoms, 3×3×3 k-mesh): 20 s (bands at 40 k-points) and 22 s (bands at 75 k-points) on 16 vCPUs (Intel Xeon).", "r²SCAN+rVV10+SOC single point with band energies (12 atoms, 20 k-points, bands at 8 k-points): 1.7 min on 16 vCPUs (Intel Xeon).", "Together these used 95 vCPU-minutes."]}}